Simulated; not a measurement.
{"formula": "Ba2BiAs2", "space_group": "Immm", "property": "orbital make-up of the electronic states", "method": {"name": "r²SCAN+rVV10, with Löwdin's projections of the states", "program": "our DFT code", "known_error": "In our tests on 61 crystals, our DFT code and VASP agreed within 0.05 eV on a centre and 1 point on a share nine times in ten, but another choice of orbitals often changes a share by 10 to 60% of itself, and typically moves a centre by 0.1 eV, or by 0.3 for an early metal's d and 0.7 for a metal's p."}, "notes": ["Our DFT code projects the states on free atoms' orbitals, made orthogonal by Löwdin's method, and our own script averages over energy, so counts and shares are approximate.", "A shell's centre is the mean energy of the middle 80% of its filled states, over all its element's atoms, and its marks are the means around their 10% and 90% points. Its count includes its share of the bonds, so a formally empty shell has one too.", "Energies are from the Fermi level, and states are counted down to −17 eV. A shell may have gaps between its marks, so its centre is a mean and needn't be a level. Weight in a distant band can pull a mark far out, and the centre too.", "Densities of states are of both spins, and are converged to about 5%, except beside narrow peaks and in dips. Those at the Fermi level are averaged over about 0.1 eV, so beside a steep edge they take in its tail.", "The rest of the states lies in shells that aren't named, such as most elements' outer s, or in no orbital, as between the atoms. Most metals' empty p shells aren't projected on, so their neighbours' counts and shares take in part of that weight.", "The empty d shell of Ba is projected on for the shares, and not for the counts.", "The d shell of Ba is wide enough to take in part of the neighbours' states, so its weight at the Fermi level can be too high.", "These states are calculated without spin–orbit coupling, which would split Ba 5p and Bi 6p."], "structure": {"cell": {"a": 4.712, "b": 6.89, "c": 9.685}, "sites": [["Ba", "4i", 0, 0, 0.286], ["Bi", "2b", 0, 0.5, 0.5], ["As", "4g", 0, 0.3082, 0]], "relaxed_in": "r²SCAN+rVV10", "starting_structure": "a guess, made by putting other elements into another crystal's structure, and relaxing or resizing it with learned potentials"}, "values": {"filled_shells": {"Ba 5p": {"electrons_per_atom": 6.0, "centre_eV": -13.75, "lower_mark_eV": -14.1, "upper_mark_eV": -13.0}, "Bi 6s": {"electrons_per_atom": 1.9, "centre_eV": -10.69, "lower_mark_eV": -12.1, "upper_mark_eV": -7.0}, "Bi 6p": {"electrons_per_atom": 3.7, "centre_eV": -2.34, "lower_mark_eV": -5.9, "upper_mark_eV": -0.6}, "As 4s": {"electrons_per_atom": 1.8, "centre_eV": -10.31, "lower_mark_eV": -12.5, "upper_mark_eV": -7.1}, "As 4p": {"electrons_per_atom": 4.1, "centre_eV": -2.42, "lower_mark_eV": -5.7, "upper_mark_eV": -0.9}}, "states_at_the_fermi_level_per_eV_per_atom": 0.36, "mean_states_per_eV_per_atom_in_ranges_from_the_fermi_level": {"−1.5 to 0 eV": 0.47, "−0.3 to 0 eV": 0.4, "0 to 0.3 eV": 0.29, "0 to 1.5 eV": 0.35}, "shares_at_the_fermi_level_percent": {"As 4p": 37, "Bi 6p": 32, "Ba 5d": 19, "As 4s": 6, "Bi 6s": 1, "the rest": 4}, "states_at_the_fermi_level_per_eV_per_atom_of_its_element": {"Ba 5d": 0.17, "Bi 6s": 0.022, "Bi 6p": 0.58, "As 4s": 0.058, "As 4p": 0.33}}, "ground_state": {"method": "r²SCAN+rVV10", "program": "our DFT code", "energy_above_hull_meV_per_atom": 27, "magnetic_order": "none"}, "notes_on_the_results": {"notes": ["Within 1.5 eV of the Fermi level the density of states, per eV and atom and averaged over about 0.1 eV, is highest (0.94) at the lower end of that range. Within 1.5 eV of the Fermi level it is lowest (0.20) at +0.50 eV."]}, "run_times": {"this_property": ["Our DFT code, r²SCAN+rVV10 single point with density of states, 2 runs (5 atoms, 9×9×9 k-mesh, 17×17×17 k-mesh for the density of states): 33 to 34 s each on 16 vCPUs (AMD EPYC).", "Of these, the runs added for the analysis of the shells (methods run: r²SCAN+rVV10) used 9.1 vCPU-minutes.", "Of these, the runs added for the analysis of the Fermi level (methods run: r²SCAN+rVV10) used 8.8 vCPU-minutes.", "A calculation may also rest on runs that weren't added for it."]}}